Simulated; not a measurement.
{"series": "Ordered monolayers: R = dodecyl; bare β-Mo₂N(001), with an N-rich top layer; 3.69 molecules per nm²", "what_changes": "the head", "about": "These values are gathered from the members' own records, and the series may have further members that aren't given here. A pair of members is compared in the methods that have both. The methods disagree on it if two put it in opposite orders, each by more than any stated margin, and it's otherwise too close to tell if one is within that margin. Signs are counted likewise. A percentage is null where the mean size is within the margin. Agreement between methods doesn't show that they're right.", "quantities": [{"quantity": "the energy of the equation, per molecule, in eV", "methods_and_checks": ["Plane-wave PAW DFT in VASP 6.6.1, at 0 K with no vibrations. rev-vdW-DF2 relaxed the structures, and r²SCAN+rVV10, optB88-vdW and BEEF-vdW are single points on those. These calculations missed our marks against measured monolayers, as their changes of work function are off by 69 to 87%, mostly too negative, and their energies are unchecked. A second, harder search of 55 random layers found a packing over 0.1 eV lower for 3 of them, by up to 0.3 eV (16%). It moved their changes of work function, which depend strongly on the packing, by about 0.14 eV (12%) on average, and by up to 1.6 eV."], "members": [{"member": "R–COOH → RCOO* + ½ H₂", "rev-vdW-DF2": -3.01, "r²SCAN+rVV10": -3.23, "optB88-vdW": -3.48, "BEEF-vdW": -2.66}, {"member": "R–PO(OH)₂ → RPO₃H* + ½ H₂", "rev-vdW-DF2": -3.72, "r²SCAN+rVV10": -4.03, "optB88-vdW": -4.24, "BEEF-vdW": -3.07}, {"member": "R–SH → RS* + ½ H₂", "rev-vdW-DF2": -2.51, "r²SCAN+rVV10": -2.66, "optB88-vdW": -2.92, "BEEF-vdW": -1.91}], "agreement": {"margin": 0.1, "all methods": {"on_each_member's_sign": {"agree": 3, "disagree": 0}, "on_each_pair's_order": {"agree": 3, "disagree": 0}}, "r²SCAN+rVV10 against rev-vdW-DF2": {"on_each_member's_sign": {"agree": 3, "disagree": 0}, "on_each_pair's_order": {"agree": 3, "disagree": 0}, "mean_difference": -0.227, "mean_absolute_difference_as_percent_of_the_mean_size": 7.4, "mean_absolute_difference_in_changes_between_members_as_percent_of_their_mean_size": 13.2}, "optB88-vdW against rev-vdW-DF2": {"on_each_member's_sign": {"agree": 3, "disagree": 0}, "on_each_pair's_order": {"agree": 3, "disagree": 0}, "mean_difference": -0.467, "mean_absolute_difference_as_percent_of_the_mean_size": 15.2, "mean_absolute_difference_in_changes_between_members_as_percent_of_their_mean_size": 9.1}, "BEEF-vdW against rev-vdW-DF2": {"on_each_member's_sign": {"agree": 3, "disagree": 0}, "on_each_pair's_order": {"agree": 3, "disagree": 0}, "mean_difference": 0.533, "mean_absolute_difference_as_percent_of_the_mean_size": 17.3, "mean_absolute_difference_in_changes_between_members_as_percent_of_their_mean_size": 24.8}}}, {"quantity": "the change of work function, in eV", "methods_and_checks": ["Plane-wave PAW DFT in VASP 6.6.1, at 0 K with no vibrations. rev-vdW-DF2 relaxed the structures, and r²SCAN+rVV10, optB88-vdW and BEEF-vdW are single points on those. These calculations missed our marks against measured monolayers, as their changes of work function are off by 69 to 87%, mostly too negative, and their energies are unchecked. A second, harder search of 55 random layers found a packing over 0.1 eV lower for 3 of them, by up to 0.3 eV (16%). It moved their changes of work function, which depend strongly on the packing, by about 0.14 eV (12%) on average, and by up to 1.6 eV."], "members": [{"member": "R–COOH → RCOO* + ½ H₂", "rev-vdW-DF2": -0.51, "r²SCAN+rVV10": -0.33, "optB88-vdW": -0.45, "BEEF-vdW": -0.33}, {"member": "R–PO(OH)₂ → RPO₃H* + ½ H₂", "rev-vdW-DF2": -0.41, "r²SCAN+rVV10": -0.19, "optB88-vdW": -0.35, "BEEF-vdW": -0.23}, {"member": "R–SH → RS* + ½ H₂", "rev-vdW-DF2": -0.02, "optB88-vdW": 0.03}]}]}